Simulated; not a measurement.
{"series": "The size of W on a site of Si in crystals with a gap, at the charge +2", "what_changes": "the host", "about": "These values are gathered from the members' own records, and the series may have further members that aren't given here. A pair of members is compared in the methods that have both. The methods disagree on it if two put it in opposite orders, each by more than any stated margin, and it's otherwise too close to tell if one is within that margin. Signs are counted likewise. A percentage is null where the mean size is within the margin. Agreement between methods doesn't show that they're right.", "quantities": [{"quantity": "the relaxation volume with the Fermi level tied to the conduction band's edge, in Å³", "methods_and_checks": ["Plane-wave PAW DFT, from supercells' stresses, with each method on its own lattice. Against measurements, and as a share of their mean size, HSE06 missed the volumes of 12 dopants in Si, Ge, GaAs and diamond by 20% on average, the pressure shifts of 16 levels in Si, Ge, GaAs and InP by 19%, and the traceless dipoles of 6 defects in Si and diamond by 26%, with every clear sign right. Most of those levels' shifts are largely the band's own. No other host was checked, and so no oxide or nitride."], "members": [{"member": "3C-SiC", "HSE06": 4.7, "DD-r²SCAN": 4.9, "r²SCAN": 4.9}, {"member": "4H-SiC", "HSE06": 6.1, "DD-r²SCAN": 6.4, "r²SCAN": 6.5}], "agreement": {"margin": 0.7, "all methods": {"on_each_member's_sign": {"agree": 2, "disagree": 0}, "on_each_pair's_order": {"agree": 1, "disagree": 0}}, "DD-r²SCAN against HSE06": {"on_each_member's_sign": {"agree": 2, "disagree": 0}, "on_each_pair's_order": {"agree": 1, "disagree": 0}, "mean_difference": 0.25, "mean_absolute_difference_as_percent_of_the_mean_size": 4.6, "mean_absolute_difference_in_changes_between_members_as_percent_of_their_mean_size": 7.1}, "r²SCAN against HSE06": {"on_each_member's_sign": {"agree": 2, "disagree": 0}, "on_each_pair's_order": {"agree": 1, "disagree": 0}, "mean_difference": 0.3, "mean_absolute_difference_as_percent_of_the_mean_size": 5.6, "mean_absolute_difference_in_changes_between_members_as_percent_of_their_mean_size": 14.3}}}]}